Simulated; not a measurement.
{"reaction": "RhCl3 + PH3 → Rh(PH2)Cl2 + HCl", "what": "Protolysis in the gas: the PH2 of PH3 takes the place of Cl on Rh, and that leaves with its H.", "about": "One reaction of two uncharged molecules in the gas. The first is a precursor for atomic layer or chemical vapour deposition, a fragment of one or the product of its earlier exchanges, and the other a co-reactant, etchant, by-product or radical that it may meet. Such reactions run where doses overlap, and are only analogues of those on a surface. The reaction was listed by rule, so the same pair may react faster in another way, and its molecules may never have been made. Each is taken as a monomer, though some, such as BH3 and many of Al's, dimerise. Formulas show which atoms are joined, and no multiple bonds.", "method": {"program": "PySCF 2.15.1, in Gaussian basis sets with density fitting. Elements beyond Kr have scalar-relativistic core potentials, and lighter ones no relativity.", "search": "The learned potential OrbMol-v2 searched each molecule's shapes, conformers and spins. It sought the path from random guesses with the bonds half made, and by drawing the free molecules together, and followed each saddle down on both sides. Isomers of one complex are taken to interconvert freely.", "structures": "The lowest few forms of each molecule and the lowest path's saddles were relaxed in ωB97X-D3(BJ), in def2-TZVP with def2-SVP on C and H. So were that path's intermediates, and the reactants' complex and the deepest one where the potential binds them by over 34 kJ/mol, in one whole spin. That functional also gave the harmonic vibrations (by finite differences), the dipoles, the Mayer bond orders and the Hirshfeld charges, whose free atoms are spherical, spin-restricted Hartree–Fock ones.", "energies": "Single points on those structures in def2-TZVPD, with no counterpoise correction. ωB97M-V is the main method, and each molecule has the spin that is lowest in it. Open shells are unrestricted, and so is a singlet saddle, pair's complex or molecule with a partly filled d shell, where ωB97X-D3(BJ) finds that lower. Those states were tested for stability only in that functional, from which the others start. The d⁰ molecules of Cr, Ru and Os were tested too, unless a doubt says otherwise, but are taken as open shells only where all four functionals prefer that by 8 kJ/mol or more, since exact exchange favours it. Other singlet molecules are restricted and untested. r²SCAN has no exact exchange, and usually puts barriers too low. Spin–orbit coupling is left out, but for the levels of free O, OH and halogen atoms, which are from separate first-order PBE0 runs in our DFT code.", "CCSD(T)": "On restricted Hartree–Fock orbitals with a frozen core, in def2-TZVPP, plus MP2's change on going to def2-QZVPP. It isn't extrapolated to a complete basis. Transition metals' outer s and p shells, and the d shells of Ga to Br and In to I, are correlated in these valence bases with no counterpoise correction, which overbinds their saddles and complexes (by up to 26 kJ/mol, or 39%, in a few tests in MP2).", "thermal_terms": "Ideal gases at 1 bar, of rigid rotors with unscaled harmonic vibrations, each in one conformer. The entropy of modes under about 100 cm⁻¹ is damped by Grimme's formula. All the methods share these terms.", "rates": "Transition-state theory from the free reactants over each saddle, with Eckart's tunnelling. That is in series with their meeting, as hard spheres 5 Å across, and with the products' parting, by detailed balance with such a meeting (or for a single product, with its falling apart at kT/h). They're forward rates, in the limit of high pressure, with any complex in a steady state. An error of 10 kJ/mol changes one eightfold at 300 °C. The shared entropies' error can be tenfold too, and isn't in the spread."}, "known_errors": ["Against measurements on small molecules, ωB97M-V missed three of our five marks. Its reaction enthalpies are off by 7 kJ/mol on average (8%) in 27 cases with no transition metal, which passed, and by 20 (24%) in 14 with one, which missed. Its 16 rates of abstraction are off threefold on average, which passed. Its 12 other rates are off twentyfold, and their changes between like cases by 106%, which missed. The worst are its only two of transition metals: Ti(NMe2)4 with NH3 is ten million times too slow, for no known reason, and Fe(CO)4 with H2, which changes spin, 20,000 times too fast. Its 20 activation energies are off by 7 kJ/mol (42%), which missed. In that order CCSD(T), which lacks that Ti case, is off by 6%, 16%, elevenfold, eightfold and 21%. Four more cases have no calculated rate. Nearly all the rates are of silanes and germanes, and none is of Mo, W, Ru, Rh or Ir, nor of an exchange between centres, a silylation, an addition to an oxo or a transfer of O.", "In 47 random cases with a rate, most of them small, a separate search from other random starts gave one over ten times higher in 1 (2%), by 300,000 times, and over ten times lower in 2.", "DFT refines only the potential's lowest saddle for a stage, unless that fails. "], "molecules": {"RhCl3": {"spin": "singlet", "other_spins_over_it_kJ_mol": {"triplet": {"ωB97M-V": 8.6, "PW6B95-D3(BJ)": -3.1, "PBE0-D3(BJ)": -10.5, "r²SCAN-D4": -22.6}, "quintet": {"ωB97M-V": 30.4, "PW6B95-D3(BJ)": 22.2, "PBE0-D3(BJ)": 11.1, "r²SCAN-D4": -10.9}}, "reacting_bonds": ["Rh–Cl 2.16 Å, order 1.09"], "charges_e": ["Rh +0.47"], "dipole_D": 2.44, "symmetry_number": 3}, "PH3": {"spin": "singlet", "reacting_bonds": ["H–P 1.42 Å, order 0.98"], "dipole_D": 0.72, "symmetry_number": 3}, "Rh(PH2)Cl2": {"spin": "triplet", "other_spins_over_it_kJ_mol": {"singlet, as one determinant that mixes spins (⟨S²⟩ is 1.02 in ωB97M-V), so the pure spin's gap can be twice this": {"ωB97M-V": 15.2, "PW6B95-D3(BJ)": 14.3, "PBE0-D3(BJ)": 13.8, "r²SCAN-D4": 14.1}}, "reacting_bonds": ["Rh–P 2.12 Å, order 1.39"], "charges_e": ["Rh +0.34"], "dipole_D": 2.68, "symmetry_number": 1}, "HCl": {"spin": "singlet", "reacting_bonds": ["H–Cl 1.28 Å, order 0.99"], "dipole_D": 1.26, "symmetry_number": 1}}, "reaction_enthalpy_at_298_K_kJ_mol": {"ωB97M-V": -70.7, "PW6B95-D3(BJ)": -73.2, "PBE0-D3(BJ)": -86.4, "r²SCAN-D4": -85.8, "CCSD(T)": -78.5, "range": "15.7 kJ/mol, 20% of their mean size", "signs": "agree"}, "of_which_zero_point_kJ_mol": -1.2, "reaction_entropy_at_298_K_J_mol_K": 6.7, "ωB97M-V_reaction_free_energy_at_1_bar_kJ_mol": {"100 °C": -73.3, "200 °C": -74.4, "300 °C": -75.8, "400 °C": -77.3}, "paths": [{"whole_spin": "singlet", "tries": 192, "path": "The lowest found. A lower one may exist.", "stages": [{"saddle_between": "the reactants' complex and the products' complex, by descents in DFT", "imaginary_mode_cm-1": "969i", "enthalpy_over_the_free_reactants_at_298_K_kJ_mol": {"ωB97M-V": -81.8, "PW6B95-D3(BJ)": -84.6, "PBE0-D3(BJ)": -101.2, "r²SCAN-D4": -98.2, "CCSD(T)": -86.4, "range": "19.4 kJ/mol, 21% of their mean size", "signs": "agree"}, "of_which_zero_point_kJ_mol": 0.2, "entropy_at_298_K_J_mol_K": -153.1, "parting": ["Rh–Cl 2.43 Å, order 0.56", "H–P 1.75 Å, order 0.41"], "forming": ["Rh–P 2.21 Å, order 1.10", "H–Cl 1.51 Å, order 0.52"], "charge_on_the_first_reactants_atoms_e": -0.22, "structure_Å": "Rh 0.00 0.00 0.00; Cl 0.89 1.07 -1.71; Cl 1.66 -1.43 0.32; Cl -1.90 1.51 0.05; P 0.77 1.61 1.30; H 1.02 1.01 2.56; H 2.07 1.96 0.90; H -0.82 2.20 0.85"}], "lowest_complexes_found": [{"what": "the reactants' complex", "enthalpy_over_the_free_reactants_at_298_K_kJ_mol": {"ωB97M-V": -183.1, "PW6B95-D3(BJ)": -179.3, "PBE0-D3(BJ)": -191.7, "r²SCAN-D4": -188.9, "range": "12.4 kJ/mol, 7% of their mean size", "signs": "agree"}, "entropy_at_298_K_J_mol_K": -151.3, "parting": ["Rh–Cl 2.27 Å, order 0.90", "H–P 1.40 Å, order 0.94"], "forming": ["Rh–P 2.14 Å, order 1.13", "H–Cl 3.11 Å, order 0.00"], "charge_on_the_first_reactants_atoms_e": -0.39}]}, {"whole_spin": "triplet", "tries": 240, "path": "The lowest found. A lower one may exist.", "stages": [{"saddle_between": "the reactants' complex and the products' complex, by descents in DFT", "imaginary_mode_cm-1": "1044i", "enthalpy_over_the_free_reactants_at_298_K_kJ_mol": {"ωB97M-V": -53.6, "PW6B95-D3(BJ)": -61.4, "PBE0-D3(BJ)": -85.0, "r²SCAN-D4": -88.8, "CCSD(T)": -58.9, "range": "35.2 kJ/mol, 51% of their mean size", "signs": "agree"}, "of_which_zero_point_kJ_mol": -1.0, "entropy_at_298_K_J_mol_K": -142.6, "parting": ["Rh–Cl 2.51 Å, order 0.58", "H–P 1.72 Å, order 0.43"], "forming": ["Rh–P 2.22 Å, order 1.08", "H–Cl 1.54 Å, order 0.49"], "charge_on_the_first_reactants_atoms_e": -0.24, "spin_on_them": 2.06, "structure_Å": "Rh 0.00 0.00 0.00; Cl -1.51 1.59 -0.46; Cl 1.15 -1.67 -0.94; Cl 0.78 0.29 2.37; P 1.69 1.42 -0.24; H 1.67 1.16 1.47; H 2.62 0.89 -1.15; H 1.24 2.57 -0.92"}]}], "rates": {"whole_spin": "singlet", "°C": [100, 200, 300, 400], "log10_rate_constant_cm3_per_molecule_and_s": {"ωB97M-V": [-9.4, -9.3, -9.3, -9.3], "PW6B95-D3(BJ)": [-9.4, -9.3, -9.3, -9.3], "PBE0-D3(BJ)": [-9.4, -9.3, -9.3, -9.3], "r²SCAN-D4": [-9.4, -9.3, -9.3, -9.3], "CCSD(T)": [-9.4, -9.3, -9.3, -9.3], "range": [0.0, 0.0, 0.0, 0.0]}, "ωB97M-V_log10_chance_per_collision": [0.0, 0.0, 0.0, 0.0], "ωB97M-V_limited_at_300_°C_by": "the reactants' meeting, so this is only a ceiling, and the need to line up can make the real rate far lower", "ωB97M-V_tunnelling_factor_at_the_highest_saddle": [1.0, 1.0, 1.0, 1.0]}, "doubts": ["Some of these results are doubtful; see the notes after them."], "notes_on_the_results": {"doubts": ["RhCl3 is lower as a triplet in PW6B95-D3(BJ) (3 kJ/mol) and PBE0-D3(BJ) (10 kJ/mol) and r²SCAN-D4 (23 kJ/mol), but every method's values are for the singlet.", "RhCl3 is lower as a quintet in r²SCAN-D4 (11 kJ/mol), but every method's values are for the singlet.", "CCSD(T) is unsure for Rh(PH2)Cl2, whose T1 diagnostic is 0.048.", "The rate is the singlet path's, which the products in their lowest spins can reach only by a change of spin. That crossing wasn't calculated, and can make it far slower, unless they can first form in that spin at little cost.", "Its highest saddle lies below the free reactants in electronic energy, where transition-state theory overstates the rate. No barrier was sought on the way into the complex before it."]}, "run_times": ["search over shapes, conformers and spins, with the learned potential OrbMol-v2, 4 runs (2 to 6 atoms): 10 to 27 s each on 4 vCPUs (AMD EPYC, Intel Xeon).", "ωB97X-D3(BJ) relaxations and vibrations, and single points in four functionals, in PySCF, 2 runs (4 to 6 atoms): 2,170 to 3,622 s each on 16 vCPUs (AMD EPYC).", "ωB97X-D3(BJ) relaxations and vibrations, and single points in four functionals, in PySCF, 2 runs (2 to 4 atoms): 8 to 21 s each on 4 vCPUs (AMD EPYC).", "search for a reaction's path, with the learned potential OrbMol-v2, 4 runs (8 atoms): 128 to 211 s each on 16 vCPUs (AMD EPYC, Intel Xeon).", "ωB97X-D3(BJ) saddle search and vibrations, and single points in four functionals, in PySCF, 2 runs (8 atoms): 917 to 1,426 s each on 8 vCPUs (AMD EPYC, Intel Xeon).", "ωB97X-D3(BJ) relaxation of a complex, its vibrations, and single points in four functionals, in PySCF (8 atoms): 1,251 s on 8 vCPUs (AMD EPYC).", "CCSD(T) in a triple-zeta basis, and MP2 in that and a quadruple-zeta one, in PySCF, 2 runs (8 atoms): 826 to 6,216 s each on 16 vCPUs (AMD EPYC).", "CCSD(T) in a triple-zeta basis, and MP2 in that and a quadruple-zeta one, in PySCF, 2 runs (4 to 6 atoms): 411 to 1,303 s each on 8 vCPUs (AMD EPYC).", "CCSD(T) in a triple-zeta basis, and MP2 in that and a quadruple-zeta one, in PySCF, 2 runs (2 to 4 atoms): 4 to 7 s each on 4 vCPUs (AMD EPYC)."]}